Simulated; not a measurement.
{"film": "amorphous In–Ga–Zn oxide (In:Ga:Zn = 1:1:4)", "defect": "two H in an oxygen vacancy", "series": "Pairs of H in oxygen vacancies in amorphous In–Ga–Zn oxide (In:Ga:Zn = 1:1:4), from site to site", "method": "Plane-wave PAW DFT in our DFT code, at the one k-point (¼, ¼, ¼) and at the film's own fixed lattice. r²SCAN found the structures, with the middle of a smooth cutoff at 330 eV in the searches and then at 540 eV. HSE06, DD-PBE0 and HISS are single points at those structures, at 510 eV. DD-PBE0 has 1/ε∞ = 0.272 of exact exchange, by the film's calculated ε∞, and HISS is a double range-separated hybrid. An even number of electrons was relaxed without spin, and then tested for a lower magnetic state in r²SCAN, but in the hybrids only at saddles with a narrow gap. \"HSE06, relaxed\" is no single point, but has each structure converged again in HSE06. At each charge DFT relaxed starting structures about the site, and for a full shell that stayed there a learned potential proposed more. The lowest form at the site was taken, which needn't be the lowest in the cell. Where hops were searched, it then settled, step by step, into any lower minimum that it reaches with its electrons kept, either over less than 0.2 eV or, if that minimum is no hop away, by a way no higher than its lowest hop. Values are for the settled form unless they say otherwise. At charge 0 only forms with both H on metals were searched, and others may lie lower. At +2, which was searched less widely, the pair is H₂, or one H on metal with a hydroxyl near it. A hop moves an O or H by over 1.5 Å to another site, or changes what an H is bonded to. It keeps any trapped electrons at every minimum and saddle on its way, and in r²SCAN has a barrier back of at least 0.15 eV. Its barrier is r²SCAN's highest saddle over the start, with no zero-point energy or correction for images. Where it has several, those within 0.1 eV of that one were tested too, and some lower ones, as where its prefactor is large. Its rate adds the waiting time over any of them that lengthens the wait by a quarter or more in some method. An untested one may still be the slowest. A rate is along that one way, and counts no time in any minimum but the start. A hop's end may fall further. A single hop may be undone, so these aren't the activation energies of diffusion. Climbing-image nudged elastic bands (NEBs) ran towards the likeliest neighbouring minima. A saddle was sought at each hump, and any that converged was relaxed down both sides, until saddles, or NEBs with no hump, joined the two ends, or a few rounds had run. The lowest hops found are given, with each sort of end in turn. Rates are from harmonic transition-state theory with quantum modes and no thermal expansion, times Skodje and Truhlar's tunnelling factor for a parabolic barrier. A prefactor is one saddle's rate divided by exp(−barrier/kT), so it includes the zero-point energy, which the barrier leaves out. Every method's rate has r²SCAN's prefactor, in which any other mode within 15 cm⁻¹ of zero counts as 15. The modes are the whole cell's, at the lower cutoff. Structures and charges are r²SCAN's. In, Ga and Zn count as bonded to O within 2.65, 2.35 and 2.5 Å, and to H within 2.45, 2.2 and 2.25. A bond to O is broken or made if it passes that by 0.15 Å on both sides. Coordinates are in Å from the O, the vacant site, the H or the middle of two H.", "film's_making": "The film is modelled by 6 cubic, periodic and stoichiometric cells of 156 atoms, with no surface and no hydrogen of their own. A learned potential cooled each from a melt, at 10 K/ps from 1,900 to 700 K, at no pressure. 2 more of this film's cells were dropped for beginning to crystallise. r²SCAN relaxed the cells to zero pressure, though a cube keeps a shear stress of about 1 GPa, and aged them: it put a vacancy (neutral, and +2) or a proton at each O, or a hydride beside each metal atom, relaxed, undid that and relaxed again, and kept any form that was over 0.04 eV lower with no O–O or metal–metal bond. A wider search can still find lower ones. A sputtered or ALD film isn't made so, and its structure may differ.", "known_errors": "At 34 sites r²SCAN's search was repeated with twice the effort and another seed. Of their 50 lowest barriers, 37 stayed within 0.05 eV. The rest moved by a median of 24%, and three several-fold, mostly as the defect began in another form. At the full cutoff and with opposite finite differences, 12 hops' r²SCAN prefactors moved by 0.08 of a decade (root mean square; 20%), but the harmonic approximation itself wasn't tested. Converged again in cells eight times as large, in r²SCAN at the lower cutoff, 61 barriers moved by 0.10 eV (root mean square; 12% of their mean), and most where the defect rearranges the film widely. Nine more had saddles whose filled level lay over r²SCAN's conduction edge or within 0.3 eV of it, and at least four of those ionised. Even with their electrons kept at the defect, the nine fell by 25% on average (17% in HSE06 at those structures), and two by over 75%. At the same structures, 31 r²SCAN barriers differed in VASP by 0.05 eV (root mean square; 6%). Against the RPA at the same structures, 36 barriers of defects with H were on average 12% lower in r²SCAN, and 7 to 8% in HSE06 and DD-PBE0, while HISS's scattered by 12%. For 24 of bare vacancies, the root mean square difference was 5% in HSE06 and DD-PBE0, 10% in r²SCAN and 14% in HISS.", "lab_check": "We found no measured barrier or rate that is known to be this defect's, so these values are unchecked. Models of films' anneals and transistors' drift that were built on like calculations have missed their tests against measurements.", "cell": {"atoms": "In12 Ga12 Zn48 O84", "side_Å": 12.52, "film's_density_g/cm³": 5.7}, "site": "cell 4, site 130 (InZn3), an O that was chosen at random, apart from its cell's others, but its defect then led to a lower form of the cell, in which it needn't be a typical one", "charges": [{"charge": "0", "start": {"vacant_O_site_in_the_perfect_film": {"its_metals_(and_how_many_O_each_has)": "Zn at 1.93 Å (4 O), Zn at 1.96 Å (4 O), Zn at 1.99 Å (4 O), In at 2.32 Å (6 O)", "Bader_charge_e": -1.29, "electron's_potential_energy_over_the_mean_at_O_eV": 0.1}, "hydrogen_is": "two H on metals", "hydrogen": [{"nearest_O_Å": 2.597, "its_metals": "Zn at 1.63 Å (3 O), Zn at 1.95 Å (3 O)", "other_H_Å": 2.38, "Bader_charge_e": -0.46}, {"nearest_O_Å": 2.565, "its_metals": "Zn at 1.62 Å (3 O), Zn at 1.71 Å (3 O)", "other_H_Å": 2.38, "Bader_charge_e": -0.45}]}, "search": "61 relaxations at neighbouring places, 36 NEBs and 49 saddles", "ionising": "It can give electrons to the conduction band, as it becomes H₂. In r²SCAN the lowest such way found has its top 1.32 eV over the start. That is only an upper bound, and has no rate, since the band lies well over its true edge at this k-point.", "hops": [{"hop": "H moves among the metals", "saddles_on_the_way": 1, "at_the_highest": "a rearrangement on the way", "H_moves_Å": [1.62, 2.06], "film's_change": {"furthest_move": "O by 1.09 Å", "move_over_0.5_Å": "1 O and 3 Zn", "bonds_broken": "2 Zn–O", "bonds_made": "3 Zn–O"}, "saddle": {"its_unstable_mode_moves_most": "O", "hydrogen": [{"nearest_O_Å": 2.628, "its_metals": "Zn at 1.72 Å (3 O), Zn at 1.78 Å (3 O), Zn at 2.14 Å (3 O)", "other_H_Å": 2.462, "Bader_charge_e": -0.47}, {"nearest_O_Å": 2.508, "its_metals": "Zn at 1.69 Å (3 O), Zn at 1.70 Å (3 O)", "other_H_Å": 2.462, "Bader_charge_e": -0.43}], "moving_O's_metals": "Ga at 1.81 Å (4 O), In at 2.09 Å (5 O)", "atoms_within_3.5_Å_of_the_moving_O_xyz": "O 0.00 0.00 0.00; Ga 1.16 -0.71 1.19; In -1.90 -0.20 0.84; H -0.49 2.49 -0.28; Zn -0.57 -2.38 -0.86; Zn -0.05 2.24 1.34; O 1.07 -2.48 0.40; O -2.24 -1.34 -0.90; Zn 0.71 0.42 -2.66; O 2.76 0.24 1.13; O -1.48 1.24 2.39; O -1.13 0.90 -2.72; O 0.79 -0.75 2.98; O -1.91 -1.60 2.32; Zn -1.15 2.65 -1.83; Ga -2.43 -0.37 -2.48", "imaginary_wavenumber_cm⁻¹": 137}, "end": {"hydrogen_is": "two H on metals", "hydrogen": [{"nearest_O_Å": 2.837, "its_metals": "Zn at 1.67 Å (3 O), Zn at 1.72 Å (2 O)", "other_H_Å": 2.781, "Bader_charge_e": -0.44}, {"nearest_O_Å": 2.514, "its_metals": "Zn at 1.63 Å (3 O), Zn at 1.72 Å (2 O)", "other_H_Å": 2.781, "Bader_charge_e": -0.41}]}, "end_over_the_start_eV": {"r²SCAN": 0.14, "HSE06": 0.25, "DD-PBE0": 0.27, "HISS": 0.38, "HSE06, relaxed": 0.25}, "barrier's_range_across_methods": {"eV": 0.24, "percent_of_their_mean": 63}, "zero-point_change_eV": -0.1, "rates": {"100 °C": {"prefactor_THz": 96.0, "log10_of_the_rate_per_second": {"r²SCAN": 10.0, "HSE06": 9.1, "DD-PBE0": 8.7, "HISS": 6.7, "HSE06, relaxed": 9.0}, "range_in_decades": 3.3, "H's_rate_over_D's": 1.3}, "250 °C": {"prefactor_THz": 58.0, "log10_of_the_rate_per_second": {"r²SCAN": 10.9, "HSE06": 10.3, "DD-PBE0": 10.0, "HISS": 8.5, "HSE06, relaxed": 10.2}, "range_in_decades": 2.4, "H's_rate_over_D's": 1.2}, "400 °C": {"prefactor_THz": 47.0, "log10_of_the_rate_per_second": {"r²SCAN": 11.4, "HSE06": 11.0, "DD-PBE0": 10.8, "HISS": 9.6, "HSE06, relaxed": 10.9}, "range_in_decades": 1.8, "H's_rate_over_D's": 1.1}}}, {"hop": "from two H on metals to one H on metal and a hydroxyl", "saddles_on_the_way": 5, "H_moves_Å": [2.55, 0.65], "film's_change": {"furthest_move": "O by 1.57 Å", "move_over_0.5_Å": "1 O and 1 Zn", "bonds_broken": "2 Zn–O", "bonds_made": "3 Zn–O"}, "saddle": {"its_unstable_mode_moves_most": "H", "hydrogen": [{"nearest_O_Å": 1.501, "its_metals": "Zn at 1.73 Å (3 O), Zn at 1.75 Å (2 O)", "other_H_Å": 3.724, "Bader_charge_e": -0.06}, {"nearest_O_Å": 2.866, "its_metals": "Zn at 1.66 Å (3 O), Zn at 1.68 Å (3 O)", "other_H_Å": 3.724, "Bader_charge_e": -0.44}], "atoms_within_3.5_Å_of_the_moving_H_xyz": "H 0.00 0.00 0.00; O -0.62 0.89 1.04; Zn -1.08 -0.45 -1.28; Zn 1.09 -1.26 -0.53; Zn -0.97 -0.53 2.21; Zn 0.88 2.09 1.03; O 0.71 2.47 -0.84; O -2.34 1.03 -1.08; O 1.81 -1.93 1.16; O -1.52 -2.53 -1.05; O 2.30 1.08 1.90; Zn -1.18 2.72 -1.15; Zn -2.60 1.62 0.90; O -1.07 -2.43 2.07; O 1.78 -2.03 -2.18; O -1.13 -0.78 -3.20", "imaginary_wavenumber_cm⁻¹": 854}, "end": {"hydrogen_is": "one H on metal and a hydroxyl", "hydrogen": [{"nearest_O_Å": 0.985, "next_O_Å": 2.41, "between_those_O_Å": 2.74, "nearest_O's_metals": "Zn at 1.92 Å (4 O), Zn at 1.99 Å (4 O), Zn at 2.31 Å (5 O)", "other_H_Å": 4.051, "Bader_charge_e": 0.51}, {"nearest_O_Å": 2.858, "its_metals": "Zn at 1.66 Å (3 O), Zn at 1.66 Å (3 O)", "other_H_Å": 4.051, "Bader_charge_e": -0.43}], "trapped_electrons": {"of_the_highest_filled_level": "Zn with 2 O has 22% (and gains 0.59 e), Zn with 3 O has 17% (and gains 0.46 e)", "closest_of_those_metals": "Zn–Zn at 2.34 Å, against 2.93 in the perfect film"}}, "end_over_the_start_eV": {"r²SCAN": 0.22, "HSE06": 0.33, "DD-PBE0": 0.37, "HISS": 0.63, "HSE06, relaxed": 0.31}, "barrier_eV": {"r²SCAN": 0.91, "HSE06": 1.13, "DD-PBE0": 1.18, "HISS": 1.43, "HSE06, relaxed": 1.12}, "barrier's_range_across_methods": {"eV": 0.52, "percent_of_their_mean": 45}, "zero-point_change_eV": -0.11, "rates": {"100 °C": {"prefactor_THz": 290.0, "log10_of_the_rate_per_second": {"r²SCAN": 2.1, "HSE06": -0.8, "DD-PBE0": -1.4, "HISS": -4.9, "HSE06, relaxed": -0.6}, "range_in_decades": 7.0, "H's_rate_over_D's": 2.2}, "250 °C": {"prefactor_THz": 130.0, "log10_of_the_rate_per_second": {"r²SCAN": 5.3, "HSE06": 3.2, "DD-PBE0": 2.8, "HISS": 0.3, "HSE06, relaxed": 3.3}, "range_in_decades": 5.0, "H's_rate_over_D's": 1.8}, "400 °C": {"prefactor_THz": 93.0, "log10_of_the_rate_per_second": {"r²SCAN": 7.1, "HSE06": 5.5, "DD-PBE0": 5.2, "HISS": 3.2, "HSE06, relaxed": 5.6}, "range_in_decades": 3.9, "H's_rate_over_D's": 1.6}}}, {"hop": "from two H on metals to one H on metal and a hydroxyl", "saddles_on_the_way": 1, "H_moves_Å": [1.13, 3.38], "film's_change": {"furthest_move": "Zn by 0.89 Å", "move_over_0.5_Å": "2 Zn and 1 O", "bonds_broken": "1 Zn–O", "bonds_made": "1 Zn–O"}, "saddle": {"its_unstable_mode_moves_most": "H", "hydrogen": [{"nearest_O_Å": 2.503, "its_metals": "Zn at 1.62 Å (3 O), Zn at 1.67 Å (2 O)", "other_H_Å": 3.289, "Bader_charge_e": -0.42}, {"nearest_O_Å": 1.375, "next_O_Å": 2.81, "between_those_O_Å": 3.19, "nearest_O's_metals": "In at 2.06 Å (4 O), In at 2.09 Å (5 O)", "its_metals": "Zn at 1.79 Å (2 O), Zn at 2.03 Å (3 O)", "other_H_Å": 3.289, "Bader_charge_e": 0.07}], "atoms_within_3.5_Å_of_the_moving_H_xyz": "H 0.00 0.00 0.00; O 0.95 0.21 -0.97; Zn -1.51 -0.77 -0.58; Zn -1.35 0.47 1.45; In 0.08 1.47 -2.39; O -2.08 0.89 -1.66; O -0.11 0.69 2.88; O -0.87 -2.37 -1.54; Zn 0.51 -1.16 2.87; O -2.02 2.25 0.85; Zn 1.03 -2.57 -1.54; In 3.00 0.00 -1.11; O 0.50 -2.73 1.60; H -3.15 -0.90 -0.28; Zn 1.15 2.08 2.52; O 2.63 1.82 1.38", "imaginary_wavenumber_cm⁻¹": 1292}, "end": {"hydrogen_is": "one H on metal and a hydroxyl", "hydrogen": [{"nearest_O_Å": 2.403, "its_metals": "Zn at 1.66 Å (3 O), Zn at 1.87 Å (2 O)", "other_H_Å": 5.558, "Bader_charge_e": -0.43}, {"nearest_O_Å": 0.996, "next_O_Å": 1.79, "between_those_O_Å": 2.75, "nearest_O's_metals": "In at 2.07 Å (4 O), In at 2.14 Å (5 O)", "other_H_Å": 5.558, "Bader_charge_e": 0.62}], "trapped_electrons": {"of_the_highest_filled_level": "Zn with 2 O has 19% (and gains 0.68 e), Zn with 3 O has 19% (and gains 0.50 e), Zn with 3 O has 4% (and gains 0.20 e)", "closest_of_those_metals": "Zn–Zn at 2.38 Å, against 2.94 in the perfect film"}}, "end_over_the_start_eV": {"r²SCAN": 0.19, "HSE06": 0.24, "DD-PBE0": 0.3, "HISS": 0.58, "HSE06, relaxed": 0.25}, "barrier_eV": {"r²SCAN": 0.98, "HSE06": 1.21, "DD-PBE0": 1.28, "HISS": 1.61}, "barrier's_range_across_methods": {"eV": 0.63, "percent_of_their_mean": 50}, "zero-point_change_eV": -0.13, "rates": {"100 °C": {"prefactor_THz": 1200.0, "log10_of_the_rate_per_second": {"r²SCAN": 1.8, "HSE06": -1.3, "DD-PBE0": -2.2, "HISS": -6.7}, "range_in_decades": 8.5, "H's_rate_over_D's": 4.1}, "250 °C": {"prefactor_THz": 280.0, "log10_of_the_rate_per_second": {"r²SCAN": 5.0, "HSE06": 2.8, "DD-PBE0": 2.1, "HISS": -1.1}, "range_in_decades": 6.1, "H's_rate_over_D's": 2.2}, "400 °C": {"prefactor_THz": 170.0, "log10_of_the_rate_per_second": {"r²SCAN": 6.9, "HSE06": 5.2, "DD-PBE0": 4.6, "HISS": 2.1}, "range_in_decades": 4.7, "H's_rate_over_D's": 1.8}}, "notes": ["At the saddle, relaxing in HSE06 led to another structure, with a move of 1.7 Å, so that has no value.", "At the end, in r²SCAN, the highest filled level lies over the conduction edge or within 0.3 eV of it, so in a larger cell the band may take its electrons."]}, {"hop": "from two H on metals to H₂", "saddles_on_the_way": 1, "H_moves_Å": [2.5, 3.92], "film's_change": {"furthest_move": "Zn by 0.87 Å", "move_over_0.5_Å": "2 Zn and 1 O", "bonds_made": "1 Zn–O"}, "saddle": {"its_unstable_mode_moves_most": "H", "hydrogen": [{"nearest_O_Å": 2.583, "its_metals": "Zn at 1.64 Å (3 O)", "other_H_Å": 1.103, "Bader_charge_e": -0.31}, {"nearest_O_Å": 2.525, "its_metals": "Zn at 1.79 Å (3 O), Zn at 1.82 Å (3 O)", "other_H_Å": 1.103, "Bader_charge_e": -0.11}], "atoms_within_3.5_Å_of_the_moving_H_xyz": "H 0.00 0.00 0.00; H -0.99 -0.12 -0.46; Zn 1.61 0.06 -0.79; Zn 0.74 1.13 1.23; Zn -1.80 -1.36 0.24; O 0.32 1.57 -1.95; O -0.78 0.83 2.52; O 1.60 -1.66 -1.80; Ga -0.79 2.67 -0.97; O 0.27 2.94 0.53; Zn -2.16 1.50 1.45; O -1.16 -2.17 1.91; O -1.43 -2.48 -1.42; In 0.87 -2.67 1.80; O -2.43 2.29 -0.22; Ga 0.35 -2.99 -1.54; O -3.22 -0.22 1.03", "imaginary_wavenumber_cm⁻¹": 817}, "end": {"hydrogen_is": "H₂", "hydrogen": [{"nearest_O_Å": 2.113, "other_H_Å": 0.75, "Bader_charge_e": 0.06}, {"nearest_O_Å": 2.475, "other_H_Å": 0.75, "Bader_charge_e": -0.09}], "trapped_electrons": {"of_the_highest_filled_level": "Zn with 3 O has 15% (and gains 0.50 e), Zn with 3 O has 14% (and gains 0.41 e), Zn with 3 O has 11% (and gains 0.29 e)", "closest_of_those_metals": "Zn–Zn at 2.44 Å, against 2.94 in the perfect film"}}, "end_over_the_start_eV": {"r²SCAN": -0.04, "HSE06": 0.1, "DD-PBE0": 0.16, "HISS": 0.51, "HSE06, relaxed": 0.1}, "barrier_eV": {"r²SCAN": 1.03, "HSE06": 1.26, "DD-PBE0": 1.32, "HISS": 1.56, "HSE06, relaxed": 1.23}, "barrier's_range_across_methods": {"eV": 0.53, "percent_of_their_mean": 41}, "zero-point_change_eV": -0.12, "rates": {"100 °C": {"prefactor_THz": 970.0, "log10_of_the_rate_per_second": {"HSE06": -2.0, "DD-PBE0": -2.8, "HISS": -6.1, "HSE06, relaxed": -1.6}, "range_in_decades": 4.5, "H's_rate_over_D's": 2.6}, "250 °C": {"prefactor_THz": 400.0, "log10_of_the_rate_per_second": {"HSE06": 2.5, "DD-PBE0": 1.9, "HISS": -0.4, "HSE06, relaxed": 2.8}, "range_in_decades": 3.2, "H's_rate_over_D's": 1.9}, "400 °C": {"prefactor_THz": 270.0, "log10_of_the_rate_per_second": {"HSE06": 5.0, "DD-PBE0": 4.5, "HISS": 2.7, "HSE06, relaxed": 5.2}, "range_in_decades": 2.5, "H's_rate_over_D's": 1.7}}, "notes": ["At the saddle, in r²SCAN, the highest filled level lies over the conduction edge or within 0.3 eV of it, so in a larger cell the band may take its electrons."]}], "notes": ["It also shifts to and from a neighbouring place, over less than 0.2 eV and with too low a barrier back to count as a hop."]}], "note_on_the_runs": "A run of rough relaxations has up to four, with the time of all and the steps of the longest.", "run_times": ["rough r²SCAN relaxations of a search, in our DFT code, 56 runs (157 atoms): 217 to 699 s each on 8 vCPUs (AMD EPYC, Intel Xeon).", "rough r²SCAN bands, with their saddles and descents, in our DFT code, 87 runs (157 atoms): 126 to 3,240 s each on 8 vCPUs (AMD EPYC, Intel Xeon).", "r²SCAN saddle search and single point, in our DFT code, 5 runs (157 atoms): 150 to 500 s each on 8 vCPUs (AMD EPYC).", "single points in HSE06, DD-PBE0, HISS, with the search for lower states, in our DFT code, 6 runs (157 atoms): 35 to 87 s each on one H200.", "HSE06 saddle search and single point, in our DFT code, 2 runs (157 atoms): 22 to 36 s each on one H200.", "r²SCAN relaxation and single point, in our DFT code, 4 runs (157 atoms): 152 to 453 s each on 8 vCPUs (AMD EPYC, Intel Xeon).", "HSE06 relaxation and single point, in our DFT code, 3 runs (157 atoms): 19 to 31 s each on one H200.", "the whole cell's rough r²SCAN force constants, by finite differences, in our DFT code, 4 runs (157 atoms): 144 to 151 s each on one H200.", "single points in HSE06, DD-PBE0, HISS, with the search for lower states, in our DFT code, 2 runs (157 atoms): 40 to 57 s each on one H100.", "HSE06 saddle search and single point, in our DFT code, 2 runs (157 atoms): 29 to 59 s each on one H100.", "HSE06 relaxation and single point, in our DFT code (157 atoms): 24 s on one H100.", "the whole cell's rough r²SCAN force constants, by finite differences, in our DFT code (157 atoms): 207 s on one H100."]}